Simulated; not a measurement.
{"material": "amorphous Ge₃₅Si₁₃Sb₁₁Se₂₉.₅Te₁₁.₅", "family": "chalcogenide glasses", "design": {"Ge": 35, "As": 0, "Sb": 11, "Si": 13, "Ga": 0, "chalcogens": {"Se": 72, "Te": 28}}, "nominal_atomic_percent": {"Ge": 35, "Si": 13, "Sb": 11, "Se": 29.52, "Te": 11.48}, "method": "One small cell of this glass, which a learned potential quenched from the melt. r²SCAN-D3 in the DFT code relaxed the atoms without spin, in a cell whose volume the potential had set, and HSE06 was run on the result. A gap lies between a cell's highest filled and lowest empty levels at Γ. The gap without tail states leaves about four orbitals per hundred atoms out of each band. The formation energy is from the elements' crystals, with no correction. The quench is many orders of magnitude faster than any real melt's, and the glass has no hydrogen or pores, so a deposited film may be denser or lighter. This composition may crystallise or unmix when it is really melted. In tests r²SCAN-D3 lowered the potential's resting cells by 20 to 75 meV/atom, so the potential's structures are approximate.", "check_against_measurements": "None of these values has been checked against measurements.", "atoms_in_the_cell": {"Ge": 27, "Sb": 8, "Se": 23, "Si": 10, "Te": 9}, "shows_crystalline_order": false, "formation_energy_ev_per_atom": -0.06, "r2scan_gap_ev": 0.639, "r2scan_gap_without_tail_states_ev": 1.189, "hse06_gap_ev": 0.926, "hse06_gap_without_tail_states_ev": 1.54, "relaxation": {"converged": true, "steps": 7, "energy_change_ev": -1.626, "largest_force_left_ev_per_angstrom": 0.037}, "structure_from_the_learned_potential": {"cubic_cell_side_angstrom": 13.102, "positions_angstrom": {"Ge": [[8.886, 5.399, 1.398], [8.206, 5.483, 8.487], [8.517, 6.294, 10.803], [3.578, 0.951, 2.798], [11.114, 10.193, 6.563], [10.847, 6.561, 5.32], [2.019, 8.494, 12.213], [12.808, 8.567, 11.402], [2.324, 3.201, 2.536], [12.98, 4.798, 7.46], [9.606, 1.476, 2.947], [5.524, 3.131, 5.835], [7.582, 11.4, 7.569], [2.065, 12.074, 3.215], [11.288, 7.591, 13.06], [10.333, 4.95, 7.164], [12.618, 9.794, 8.476], [12.171, 10.719, 4.435], [7.228, 1.942, 2.545], [1.383, 4.329, 12.213], [2.633, 10.875, 12.667], [5.604, 1.234, 4.218], [3.275, 4.28, 5.921], [7.121, 9.414, 9.011], [0.947, 1.339, 7.345], [7.063, 0.235, 9.013], [12.516, 6.707, 1.878]], "Sb": [[0.58, 8.756, 3.453], [1.573, 12.27, 10.502], [9.169, 2.671, 6.284], [10.422, 5.176, 12.315], [6.973, 2.967, 8.159], [1.951, 6.411, 0.86], [9.258, 9.321, 0.191], [5.53, 9.933, 11.176]], "Se": [[2.844, 5.408, 8.045], [4.384, 0.587, 0.512], [6.133, 7.852, 2.569], [6.497, 6.718, 12.091], [7.249, 2.929, 12.028], [3.363, 1.705, 8.027], [8.631, 12.704, 10.754], [0.216, 12.81, 4.594], [0.956, 3.296, 5.657], [2.871, 10.031, 4.135], [6.525, 11.26, 2.201], [3.472, 6.236, 4.435], [12.725, 7.533, 9.247], [1.037, 2.462, 0.638], [10.572, 0.877, 7.61], [6.941, 4.748, 4.577], [0.079, 7.198, 5.591], [10.228, 10.93, 3.032], [11.175, 3.317, 3.556], [3.591, 3.729, 11.258], [4.886, 4.478, 1.403], [5.954, 10.917, 5.875], [9.564, 8.475, 6.002]], "Si": [[9.687, 12.105, 6.624], [6.557, 0.164, 1.071], [9.244, 12.542, 4.335], [2.614, 3.469, 9.252], [6.858, 12.258, 4.285], [5.375, 5.778, 3.258], [10.685, 5.517, 3.063], [7.636, 7.361, 0.883], [7.11, 3.767, 1.104], [8.153, 0.867, 12.567]], "Te": [[12.014, 11.082, 10.777], [3.602, 8.12, 10.197], [1.847, 10.847, 8.079], [6.439, 7.274, 7.701], [10.446, 0.992, 0.504], [4.838, 12.446, 10.071], [0.116, 2.953, 9.577], [0.572, 11.352, 1.122], [9.3, 8.823, 10.367]]}}, "structure_relaxed_by_dft": {"cubic_cell_side_angstrom": 13.102, "positions_angstrom": {"Ge": [[8.942, 5.395, 1.349], [8.229, 5.489, 8.295], [8.597, 6.14, 10.691], [3.464, 1.124, 2.871], [11.142, 10.22, 6.586], [10.753, 6.548, 5.331], [2.032, 8.267, 12.326], [12.913, 8.417, 11.309], [1.969, 3.209, 2.428], [0.063, 4.823, 7.4], [9.54, 1.546, 3.003], [5.599, 3.234, 5.898], [7.561, 11.431, 7.668], [1.964, 12.08, 3.112], [11.22, 7.631, 12.911], [10.444, 4.826, 7.168], [12.795, 9.902, 8.382], [12.015, 10.806, 4.407], [7.194, 2.035, 2.606], [1.108, 4.192, 12.295], [2.796, 10.551, 12.904], [5.58, 1.327, 4.272], [3.382, 4.42, 5.9], [7.073, 9.402, 9.072], [1.142, 1.316, 7.248], [6.758, 0.244, 8.998], [12.448, 6.689, 1.718]], "Sb": [[0.254, 8.834, 3.299], [1.848, 12.091, 10.764], [9.119, 2.556, 6.405], [10.485, 5.116, 12.306], [6.895, 3.115, 8.293], [1.903, 6.189, 1.013], [9.131, 9.386, 13.032], [5.632, 9.788, 11.331]], "Se": [[3.011, 5.419, 8.049], [4.288, 0.844, 0.615], [6.265, 7.899, 2.481], [6.589, 6.509, 11.96], [7.27, 2.97, 12.041], [3.506, 1.727, 8.098], [8.583, 12.869, 10.641], [0.124, 12.843, 4.491], [1.263, 3.321, 5.397], [2.562, 9.818, 3.876], [6.464, 11.383, 2.247], [3.57, 6.337, 4.418], [12.839, 7.582, 9.02], [0.846, 2.167, 0.648], [10.684, 0.876, 7.645], [7.0, 4.896, 4.688], [0.0, 7.228, 5.438], [9.996, 10.898, 3.137], [11.223, 3.294, 3.646], [3.445, 3.85, 11.374], [4.958, 4.63, 1.415], [6.151, 10.795, 5.822], [9.57, 8.494, 6.206]], "Si": [[9.697, 12.142, 6.676], [6.449, 0.287, 1.125], [9.203, 12.643, 4.409], [2.702, 3.487, 9.302], [6.847, 12.354, 4.321], [5.489, 5.865, 3.268], [10.679, 5.479, 3.055], [7.688, 7.309, 0.741], [7.119, 3.803, 1.099], [8.029, 0.823, 12.574]], "Te": [[12.173, 10.946, 10.769], [3.628, 8.064, 10.3], [1.966, 11.081, 8.084], [6.479, 7.252, 7.701], [10.306, 0.854, 0.581], [4.857, 12.421, 10.598], [0.19, 2.973, 9.395], [0.54, 11.393, 1.012], [9.339, 8.689, 10.255]]}}, "run_times": ["a learned potential's quench at 0.5 K/ps in LAMMPS, 4 melts to a run, 4 runs (400 atoms): 5,866 to 6,718 s each on 4 vCPUs (AMD EPYC).", "a learned potential's quench of 6 small cells in LAMMPS (77 atoms): 241 s on 4 vCPUs (AMD EPYC).", "r²SCAN-D3 relaxation, 6 runs (77 to 83 atoms): 53 to 199 s each on 16 vCPUs (AMD EPYC).", "r²SCAN-D3 single point, 6 runs (77 to 83 atoms): 8 to 15 s each on 16 vCPUs (AMD EPYC, Intel Xeon).", "HSE06 single point, 6 runs (77 to 83 atoms): 25 to 82 s each on 16 vCPUs (AMD EPYC, Intel Xeon)."]}